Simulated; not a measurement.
{"formula": "Ag2SiTe3", "space_group": "Cc", "property": "infrared spectrum", "method": {"name": "r²SCAN+rVV10, from the harmonic vibrations at Γ and the Born charges, with the response to a field in r²SCAN", "program": "dft", "known_error": "In our tests of r²SCAN on 200 measured infrared and Raman lines of 41 crystals, half of the frequencies were within 1.6% and nine in ten within 7%, soft ones worst, but no intensity was compared with a measurement."}, "notes": ["By symmetry, the optical modes are 16A′ + 17A″, seen in both Raman and infrared spectra.", "Only a few kinds of bond are examined in naming a mode's motion, so it may also stretch others.", "The lines are at their harmonic, transverse frequencies. Stability away from Γ wasn't calculated. Intensities are areas, averaged over directions and for a mole of the formula as it's written. A relative one has the largest as 100. Brackets give the direction of the field that is absorbed. Only the main shares of the kinetic energy are given.", "The values leave out spin–orbit coupling.", "The remaining notes are on the crystal's structure and ground state.", "r²SCAN+rVV10 puts Cu's and Ag's filled d levels too high, so such a compound's gap is typically 0.6 to 1.1 eV too narrow, and can close.", "With spin–orbit coupling a gap in r²SCAN+rVV10 is usually too narrow, so it needn't be nearer the real one than the gap without."], "caution": "Some of these results are doubtful; see the notes after them.", "structure": {"cell": {"a": 7.431, "b": 13.48, "c": 7.399, "beta": 105.87}, "sites": [["Ag", "4a", 0, 0.0958, 0], ["Ag", "4a", 0.0325, 0.2654, 0.5385], ["Si", "4a", 0.0421, 0.42, 0.0421], ["Te", "4a", 0.3884, 0.4161, 0.1143], ["Te", "4a", 0.3988, 0.0695, 0.1777], ["Te", "4a", 0.4135, 0.2321, 0.6507]], "relaxed_in": "r²SCAN+rVV10", "starting_structure": "a guess, made by putting other elements into another crystal's structure, and relaxing or resizing it with learned potentials"}, "values": {"infrared_active_lines": 33, "strongest_line_cm-1": 263, "its_intensity_km_per_mol": 276, "total_intensity_km_per_mol": 937, "highest_polar_longitudinal_frequency_cm-1": 382, "lines": [{"frequency_cm-1": 16, "symmetry": "A′ (⊥ b)", "relative_intensity": 0, "raman_active": true, "kinetic_energy": "Ag 59%, Te 40%"}, {"frequency_cm-1": 25, "symmetry": "A″ (∥ b)", "relative_intensity": 0, "raman_active": true, "kinetic_energy": "Ag 60%, Te 39%"}, {"frequency_cm-1": 29, "symmetry": "A′ (⊥ b)", "relative_intensity": 0, "raman_active": true, "kinetic_energy": "Ag 55%, Te 44%"}, {"frequency_cm-1": 31, "symmetry": "A″ (∥ b)", "relative_intensity": 0, "raman_active": true, "kinetic_energy": "Ag 59%, Te 40%"}, {"frequency_cm-1": 38, "symmetry": "A″ (∥ b)", "relative_intensity": 0, "raman_active": true, "kinetic_energy": "Ag 67%, Te 30%"}, {"frequency_cm-1": 43, "symmetry": "A′ (⊥ b)", "relative_intensity": 0, "raman_active": true, "kinetic_energy": "Ag 59%, Te 37%"}, {"frequency_cm-1": 52, "symmetry": "A′ (⊥ b)", "relative_intensity": 2, "raman_active": true, "kinetic_energy": "Ag 52%, Te 44%"}, {"frequency_cm-1": 59, "symmetry": "A″ (∥ b)", "relative_intensity": 0, "raman_active": true, "kinetic_energy": "Ag 51%, Te 44%"}, {"frequency_cm-1": 61, "symmetry": "A″ (∥ b)", "relative_intensity": 0, "raman_active": true, "kinetic_energy": "Te 50%, Ag 44%"}, {"frequency_cm-1": 75, "symmetry": "A′ (⊥ b)", "relative_intensity": 1, "raman_active": true, "kinetic_energy": "Te 63%, Ag 27%"}, {"frequency_cm-1": 87, "symmetry": "A′ (⊥ b)", "relative_intensity": 7, "raman_active": true, "kinetic_energy": "Ag 66%, Te 32%"}, {"frequency_cm-1": 93, "symmetry": "A″ (∥ b)", "relative_intensity": 0, "raman_active": true, "kinetic_energy": "Ag 60%, Te 37%"}, {"frequency_cm-1": 104, "symmetry": "A″ (∥ b)", "relative_intensity": 1, "raman_active": true, "kinetic_energy": "Te 60%, Ag 37%"}, {"frequency_cm-1": 109, "symmetry": "A′ (⊥ b)", "relative_intensity": 0, "raman_active": true, "kinetic_energy": "Te 89%"}, {"frequency_cm-1": 111, "symmetry": "A″ (∥ b)", "relative_intensity": 0, "raman_active": true, "kinetic_energy": "Te 76%, Ag 22%"}, {"frequency_cm-1": 116, "symmetry": "A′ (⊥ b)", "relative_intensity": 3, "raman_active": true, "kinetic_energy": "Te 57%, Ag 41%"}, {"frequency_cm-1": 119, "symmetry": "A″ (∥ b)", "relative_intensity": 0, "raman_active": true, "kinetic_energy": "Te 65%, Ag 34%"}, {"frequency_cm-1": 133, "symmetry": "A′ (⊥ b)", "relative_intensity": 2, "raman_active": true, "kinetic_energy": "Te 55%, Ag 45%"}, {"frequency_cm-1": 135, "symmetry": "A″ (∥ b)", "relative_intensity": 6, "raman_active": true, "kinetic_energy": "Te 71%, Ag 29%"}, {"frequency_cm-1": 137, "symmetry": "A′ (⊥ b)", "relative_intensity": 2, "raman_active": true, "kinetic_energy": "Te 64%, Ag 36%"}, {"frequency_cm-1": 139, "symmetry": "A″ (∥ b)", "relative_intensity": 3, "raman_active": true, "kinetic_energy": "Te 75%, Ag 24%"}, {"frequency_cm-1": 141, "symmetry": "A′ (⊥ b)", "relative_intensity": 4, "raman_active": true, "kinetic_energy": "Te 69%, Ag 30%"}, {"frequency_cm-1": 144, "symmetry": "A″ (∥ b)", "relative_intensity": 0, "raman_active": true, "kinetic_energy": "Te 75%, Ag 25%"}, {"frequency_cm-1": 148, "symmetry": "A′ (⊥ b)", "relative_intensity": 2, "raman_active": true, "kinetic_energy": "Te 84%"}, {"frequency_cm-1": 151, "symmetry": "A″ (∥ b)", "relative_intensity": 0, "raman_active": true, "kinetic_energy": "Te 90%"}, {"frequency_cm-1": 152, "symmetry": "A′ (⊥ b)", "relative_intensity": 2, "raman_active": true, "kinetic_energy": "Te 61%, Ag 38%"}, {"frequency_cm-1": 155, "symmetry": "A″ (∥ b)", "relative_intensity": 2, "raman_active": true, "kinetic_energy": "Te 57%, Ag 43%"}, {"frequency_cm-1": 263, "symmetry": "A′ (⊥ b)", "relative_intensity": 100, "raman_active": true, "kinetic_energy": "Si 85%, Te 15%", "motion": "stretches Si–Te"}, {"frequency_cm-1": 303, "symmetry": "A″ (∥ b)", "relative_intensity": 7, "raman_active": true, "kinetic_energy": "Si 93%", "motion": "stretches Si–Te"}, {"frequency_cm-1": 319, "symmetry": "A″ (∥ b)", "relative_intensity": 76, "raman_active": true, "kinetic_energy": "Si 88%", "motion": "stretches Si–Te"}, {"frequency_cm-1": 336, "symmetry": "A′ (⊥ b)", "relative_intensity": 13, "raman_active": true, "kinetic_energy": "Si 89%", "motion": "stretches Si–Te"}, {"frequency_cm-1": 369, "symmetry": "A″ (∥ b)", "relative_intensity": 11, "raman_active": true, "kinetic_energy": "Si 89%", "motion": "stretches Si–Te"}, {"frequency_cm-1": 373, "symmetry": "A′ (⊥ b)", "relative_intensity": 90, "raman_active": true, "kinetic_energy": "Si 89%", "motion": "stretches Si–Te"}]}, "ground_state": {"method": "r²SCAN+rVV10", "program": "dft", "energy_above_hull_meV_per_atom": 21, "magnetic_order": "none"}, "notes_on_the_results": {"notes": ["The second strongest line, at 373 cm⁻¹, is 90% as strong as the strongest, so a small error could make them change places.", "The Born charges, as means over directions and each element's atoms, are 1.11 for Ag, 2.50 for Si and −1.57 for Te. A line's dipole needn't follow from the mean Born charges, since their principal values run from −2.70 to −0.81 for Te.", "The lowest vibration at Γ, at 16 cm⁻¹, is too near zero to tell whether the crystal would distort.", "The remaining notes are on the crystal's structure and ground state.", "Another structure of this formula, one built by analogy with a form of Ag₂SiS₃, in space group P2_1/c, lies 6 meV per atom below the crystal."]}, "run_times": {"this_property": ["r²SCAN+rVV10 finite-difference Γ-point phonons with their ground state (12 atoms, 5×5×5 k-mesh): 8.6 min on 16 vCPUs (AMD EPYC).", "r²SCAN DFPT permittivity and Born charges with their ground state (12 atoms, 5×5×5 k-mesh, further k-points of its own for the field's response): 4.7 min on 16 vCPUs (AMD EPYC).", "Together these used 3.5 vCPU-hours."]}}